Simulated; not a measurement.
{"material": "Pbam Bi₂Al₄O₉(001) on C2/m As₂Te₃(001)", "family": "junctions of semiconductors and insulators", "design": {"substrate": "As2Te3", "film": "Bi2Al4O9", "fit": 1}, "method": "One abrupt interface between two stoichiometric slabs in vacuum, at 0 K, with the film strained to the substrate. Indices are on the axes of each space group's standard setting. Each crystal was relaxed beforehand in r²SCAN+rVV10 in VASP. The learned potential PET-MAD ranked its faces and endings, and with D3 chose the arrangement, and but for magnetic metals and some other magnets set the film's thinning and inner displacements and each slab's far face, which DFT holds as they are. r²SCAN+rVV10 in our DFT code (PAW, 480 eV, dipole correction) relaxed up to 6 Å on each side of the interface, and the same atoms of each slab alone, for up to three pairs of endings. The values are those of the pair with the highest work of separation less the cost of its two cuts, which is the potential's less what the bare slabs gain in DFT. Band edges are those of the unstrained bulk crystals in HSE06, plus any spin–orbit shift from r²SCAN in VASP, lined up by the atoms' potentials in each slab's middle, and followed to the interface along any field there.", "check_against_measurements": {"summary": "The valence offsets were compared with published measurements on 103 pairs, whatever face was measured, and the conduction offsets on 40, many of them derived from measured gaps. They were 0.91 and 0.93 eV off (root mean square). Half of the valence offsets were within 0.38 eV, but 19 missed by over 1 eV, and the worst by 3.9 eV. Sorted afterwards, those with a face that is said to be made neutral by a partly filled plane, or with a warning of a field, did no better than predicting no change, and those with a gap of over 6 eV were about 1.2 eV off. The work and the dipole are unchecked. About a fifth of the library was added after this comparison: most of its magnets, ordered alloys and semimetals, every crystal of over 24 atoms, and those with Pr, Nd or a noble gas.", "properties": {"valence offset": {"bar": "missed, with a mean error in a change of 0.92 eV, against a bar of 0.35 and 1.76 for predicting no change", "least_change_taken_as_resolved": "0.95 eV"}, "conduction offset": {"bar": "missed, with a mean error in a change of 0.70 eV, against a bar of 0.35 and 1.42 for predicting no change", "least_change_taken_as_resolved": "0.95 eV"}}}, "known_limit": "Our DFT code often warns that a k-mesh, which is shifted off Γ, lacks the crystal's symmetry. For 107 bulk crystals with that warning, the HSE06 gaps were within 0.1 eV of VASP's. Its effect on the slabs is untested.", "warnings": ["Spin–orbit coupling may close or invert As₂Te₃'s gap, which these edges don't allow for, so they may be out by a few tenths of an eV.", "Only those faces of Bi₂Al₄O₉ that have small cells were tried, so it may have one of lower energy.", "Nothing tests how far the two crystals would react in time, or whether this interface could be grown. Other faces, endings or oxygen contents can give very different values."], "caution": "Some of these results are doubtful; see the notes after them.", "substrate": {"formula": "As2Te3", "space_group": "C2/m", "lattice_lengths_A": [14.653, 4.022, 10.022], "face": "(001)", "cells_in_the_ending": 1, "outer_planes_before_relaxing": "As, Te at 1.0 Å, Te at 1.5 Å, As at 3.0 Å", "on_the_relaxed_bare_face": "each element's outermost atom lies at a depth of 0.0 Å for As and 0.8 Å for Te", "hse06_gap_eV": 0.67, "r2scan_rvv10_gap_without_spin_orbit_coupling_eV": 0.57, "spin_orbit_coupling_included": true, "bare_ionisation_energy_eV": 4.89, "bare_electron_affinity_eV": 4.23}, "film": {"formula": "Bi2Al4O9", "space_group": "Pbam", "lattice_lengths_A": [7.695, 8.102, 5.677], "face": "(001)", "cells_in_the_ending": 1, "outer_planes_before_relaxing": "Bi₂O₂, Al₂O₄ at 1.4 Å, Al₄O₆ at 2.8 Å (the cut goes through a plane of Bi₄O₄, and leaves it partly filled, with Bi₂O₂)", "on_the_relaxed_bare_face": "each element's outermost atom lies at a depth of 0.0 Å for O, 0.1 Å for Bi and 1.6 Å for Al", "note": "The lattice lengths are the unstrained crystal's, and the bare levels the strained film's.", "hse06_gap_eV": 3.86, "r2scan_rvv10_gap_without_spin_orbit_coupling_eV": 3.17, "spin_orbit_coupling_included": true, "bare_ionisation_energy_eV": 5.66, "bare_electron_affinity_eV": 1.8}, "fit": "2 cells of Bi₂Al₄O₉(001) on 4 of As₂Te₃(001), with [010] along [010], in 117.9 Å² and 360 atoms; the film is strained by −0.7% and −4.8% in the plane and +1.8% along its normal", "values": {"valence_offset_eV": -2.05, "conduction_offset_eV": 1.14, "work_of_separation_J_per_m2": 0.3, "shortest_distance_across_A": 1.73, "interface_dipole_eV": -1.29, "alignment": "straddling (type I), with the lower conduction edge in As₂Te₃ and the higher valence edge in As₂Te₃"}, "standard_errors": {}, "definitions": {"valence_offset_eV": "The film's valence edge less the substrate's.", "conduction_offset_eV": "The film's conduction edge less the substrate's.", "work_of_separation_J_per_m2": "The energy to part the interface into two relaxed slabs, with the film still strained.", "shortest_distance_across_A": "The shortest distance between an atom of the substrate and one of the film.", "interface_dipole_eV": "How far joining raises the film's levels against the substrate's, from where a common vacuum level puts them."}, "search": ["the learned potential PET-MAD, with D3's dispersion, relaxed 32 placings, and has a work of separation of 0.33 J/m² for this one", "As₂Te₃ ends, before relaxing and in one cell of its face, in As, Te at 1.0 Å, Te at 1.5 Å, As at 3.0 Å", "Bi₂Al₄O₉ ends, before relaxing and in one cell of its face, in Bi₂O₂, Al₂O₄ at 1.4 Å, Al₄O₆ at 2.8 Å (the cut goes through a plane of Bi₄O₄, and leaves it partly filled, with Bi₂O₂)"], "other_endings": [], "bonding": "shortest distance across 1.73 Å (O–As, the film's atom first); contacts within 1.17 times their covalent radii and 0.7 Å of both atoms' shortest: O–As 0.8 per nm² at 1.73 Å, Bi–Te 0.8 per nm² at 3.20 Å", "structure": {"cell_A": [[-8.043, 0.0, 0.0], [0.0, -14.653, 0.0], [0.0, 0.0, 67.2]], "symbols": "As Te Te As Te Te As Te Te As As Te Te As Te Te As Te Te As As Te Te As Te Te As Te Te As As Te Te As Te Te As Te Te As As Te Te As Te Te As Te Te As As Te Te As Te Te As Te Te As As Te Te As Te Te As Te Te As As Te Te As Te Te As Te Te As As Te Te As Te Te As Te Te As As Te Te As Te Te As Te Te As As Te Te As Te Te As Te Te As As Te Te As Te Te As Te Te As Bi Bi O O O O O O Al Al Al Al Al Al O O O O O O Al Al O O O O Bi Bi Bi Bi O O O O O O O O Al Al Al Al Al Al O O O O O O Al Al O O O O Bi Bi Bi Bi O O O O O O O O Al Al Al Al Al Al O O O O O O Al Al O O O O Bi Bi Bi Bi O O O O O O O O Al Al Al Al Al Al O O O O O O Al Al O O O O Bi Bi O O Bi Bi O O O O O O Al Al Al Al Al Al O O O O O O Al Al O O O O Bi Bi Bi Bi O O O O O O O O Al Al Al Al Al Al O O O O O O Al Al O O O O Bi Bi Bi Bi O O O O O O O O Al Al Al Al Al Al O O O O O O Al Al O O O O Bi Bi Bi Bi O O O O O O O O Al Al Al Al Al Al O O O O O O Al Al O O O O Bi Bi O O", "substrate_atoms": 120, "positions_from_the_learned_potential_A": [[-4.01, -0.35, 6.86], [-6.03, -5.22, 7.71], [-6.02, -1.42, 8.3], [-4.03, -6.03, 9.67], [-4.02, -3.52, 10.77], [-6.03, -7.03, 11.43], [-6.03, -4.5, 12.52], [-6.03, -1.88, 13.98], [-4.02, -5.41, 14.45], [-4.02, -2.97, 15.48], [-6.03, -6.78, 16.73], [-6.03, -4.35, 17.76], [-6.03, -0.54, 18.23], [-4.02, -5.25, 19.69], [-4.02, -2.72, 20.78], [-6.03, -6.23, 21.43], [-6.03, -3.69, 22.51], [-6.03, -1.07, 23.97], [-4.02, -4.6, 24.44], [-4.02, -2.16, 25.47], [-6.03, -5.97, 26.72], [-6.03, -3.54, 27.75], [-4.02, -7.06, 28.22], [-4.02, -4.44, 29.68], [-4.02, -1.94, 30.85], [-6.04, -5.48, 31.39], [-6.03, -2.85, 32.65], [-5.97, -0.27, 33.87], [-4.01, -3.74, 34.59], [-4.13, -1.21, 35.45], [-8.03, -0.35, 6.86], [-2.01, -5.22, 7.71], [-2.0, -1.42, 8.3], [-0.0, -6.03, 9.67], [-8.04, -3.52, 10.77], [-2.01, -7.03, 11.43], [-2.01, -4.5, 12.52], [-2.01, -1.88, 13.98], [0.0, -5.41, 14.45], [-8.04, -2.97, 15.48], [-2.01, -6.78, 16.73], [-2.01, -4.35, 17.76], [-2.01, -0.54, 18.23], [-8.04, -5.25, 19.69], [0.0, -2.72, 20.78], [-2.01, -6.23, 21.43], [-2.01, -3.69, 22.51], [-2.01, -1.07, 23.97], [0.0, -4.6, 24.44], [-8.04, -2.16, 25.47], [-2.01, -5.97, 26.72], [-2.01, -3.54, 27.75], [-8.04, -7.06, 28.22], [-8.04, -4.44, 29.68], [-8.04, -1.94, 30.87], [-2.01, -5.44, 31.43], [-1.96, -2.94, 32.63], [-1.89, -0.37, 34.26], [-0.01, -3.91, 34.56], [-0.38, -1.77, 36.07], [-2.0, -7.68, 6.86], [-4.02, -12.55, 7.71], [-4.01, -8.75, 8.3], [-2.01, -13.35, 9.67], [-2.01, -10.85, 10.77], [-4.02, -14.36, 11.43], [-4.02, -11.83, 12.52], [-4.02, -9.21, 13.98], [-2.01, -12.73, 14.45], [-2.01, -10.3, 15.48], [-4.02, -14.11, 16.73], [-4.02, -11.68, 17.76], [-4.02, -7.87, 18.23], [-2.01, -12.58, 19.69], [-2.01, -10.05, 20.78], [-4.02, -13.55, 21.43], [-4.02, -11.02, 22.51], [-4.02, -8.4, 23.97], [-2.01, -11.92, 24.44], [-2.01, -9.49, 25.47], [-4.02, -13.3, 26.72], [-4.02, -10.87, 27.75], [-2.01, -14.39, 28.22], [-2.01, -11.77, 29.68], [-2.04, -9.21, 30.71], [-3.99, -12.76, 31.4], [-4.03, -10.23, 32.42], [-4.05, -7.56, 34.02], [-2.04, -11.13, 34.29], [-2.06, -8.78, 35.37], [-6.02, -7.68, 6.86], [-8.04, -12.55, 7.71], [-8.03, -8.75, 8.3], [-6.04, -13.35, 9.67], [-6.03, -10.85, 10.77], [-0.0, -14.36, 11.43], [-0.0, -11.83, 12.52], [-0.0, -9.21, 13.98], [-6.03, -12.73, 14.45], [-6.03, -10.3, 15.48], [-0.0, -14.11, 16.73], [0.0, -11.68, 17.76], [-8.04, -7.87, 18.23], [-6.03, -12.58, 19.69], [-6.03, -10.05, 20.78], [0.0, -13.55, 21.43], [-0.0, -11.02, 22.51], [-0.0, -8.4, 23.97], [-6.03, -11.92, 24.44], [-6.03, -9.49, 25.47], [-0.0, -13.3, 26.72], [0.0, -10.87, 27.75], [-6.03, -14.39, 28.22], [-6.03, -11.77, 29.68], [-6.06, -9.22, 30.7], [-0.01, -12.76, 31.41], [-0.03, -10.25, 32.42], [-0.03, -7.62, 34.04], [-6.09, -11.16, 34.3], [-6.02, -8.78, 35.37], [-7.49, -9.44, 60.25], [-3.47, -7.65, 60.25], [-1.51, -9.37, 60.34], [-5.53, -7.71, 60.34], [-3.58, -9.29, 58.91], [-0.12, -3.66, 58.93], [-7.59, -7.8, 58.91], [-4.14, -6.1, 58.93], [-1.9, -2.82, 58.74], [-5.92, -6.95, 58.74], [-4.55, -9.41, 57.4], [-7.25, -4.15, 57.48], [-3.22, -5.62, 57.48], [-0.52, -7.68, 57.4], [-5.84, -3.19, 57.21], [-1.82, -6.58, 57.21], [-1.25, -9.26, 57.33], [-2.66, -3.97, 57.57], [-6.68, -5.79, 57.57], [-5.26, -7.84, 57.33], [-1.89, -3.05, 56.03], [-5.91, -6.72, 56.04], [-0.28, -4.03, 56.06], [-3.53, -9.47, 55.95], [-4.31, -5.73, 56.06], [-7.55, -7.62, 55.95], [-7.23, -9.25, 54.56], [-4.59, -4.19, 54.56], [-0.56, -5.58, 54.56], [-3.21, -7.85, 54.56], [-1.33, -9.3, 54.56], [-2.45, -4.14, 54.56], [-6.46, -5.63, 54.56], [-5.36, -7.8, 54.56], [-3.52, -9.42, 53.12], [-0.25, -4.0, 53.12], [-7.55, -7.67, 53.12], [-4.27, -5.77, 53.12], [-1.89, -3.06, 53.06], [-5.91, -6.72, 53.06], [-4.55, -9.32, 51.67], [-7.27, -4.11, 51.67], [-3.25, -5.65, 51.67], [-0.53, -7.78, 51.67], [-5.91, -3.05, 51.67], [-1.89, -6.72, 51.67], [-1.15, -9.4, 51.67], [-2.63, -4.04, 51.67], [-6.65, -5.73, 51.68], [-5.18, -7.71, 51.68], [-1.89, -3.05, 50.29], [-5.91, -6.72, 50.29], [-0.25, -4.0, 50.23], [-3.52, -9.42, 50.23], [-4.27, -5.77, 50.22], [-7.55, -7.67, 50.22], [-7.23, -9.25, 48.78], [-4.59, -4.19, 48.78], [-0.56, -5.58, 48.79], [-3.21, -7.85, 48.78], [-1.33, -9.3, 48.78], [-2.45, -4.14, 48.78], [-6.46, -5.63, 48.79], [-5.36, -7.8, 48.79], [-3.52, -9.42, 47.34], [-0.25, -4.0, 47.34], [-7.55, -7.67, 47.35], [-4.27, -5.77, 47.34], [-1.89, -3.06, 47.28], [-5.91, -6.72, 47.28], [-4.55, -9.32, 45.9], [-7.27, -4.11, 45.9], [-3.25, -5.65, 45.89], [-0.53, -7.78, 45.9], [-5.91, -3.05, 45.9], [-1.89, -6.72, 45.9], [-1.15, -9.4, 45.89], [-2.63, -4.04, 45.89], [-6.65, -5.73, 45.9], [-5.18, -7.71, 45.9], [-1.89, -3.05, 44.51], [-5.91, -6.72, 44.52], [-0.25, -4.0, 44.45], [-3.52, -9.42, 44.45], [-4.27, -5.77, 44.44], [-7.55, -7.67, 44.45], [-7.21, -9.26, 43.0], [-4.57, -4.18, 43.04], [-0.55, -5.6, 43.02], [-3.19, -7.84, 43.02], [-1.32, -9.27, 43.01], [-2.44, -4.14, 43.01], [-6.46, -5.63, 43.02], [-5.34, -7.8, 42.97], [-3.48, -9.38, 41.53], [-0.23, -3.96, 41.59], [-7.53, -7.68, 41.51], [-4.28, -5.75, 41.56], [-1.89, -3.06, 41.51], [-5.91, -6.7, 41.52], [-4.55, -9.29, 40.1], [-7.42, -4.08, 40.06], [-3.26, -5.67, 40.09], [-0.56, -7.81, 40.09], [-5.98, -3.07, 39.77], [-1.95, -6.78, 40.16], [-1.14, -9.45, 40.05], [-2.53, -4.09, 40.14], [-6.64, -5.63, 40.19], [-5.13, -7.64, 40.0], [-1.9, -3.03, 38.76], [-5.96, -6.58, 38.83], [-0.4, -4.22, 38.57], [-3.61, -9.78, 38.68], [-4.34, -5.55, 38.62], [-7.65, -7.47, 38.62], [-5.17, -3.81, 37.68], [-0.43, -5.96, 37.3], [-1.63, -2.39, 37.08], [-6.41, -5.79, 37.24], [-7.49, -2.11, 60.25], [-3.47, -0.32, 60.25], [-1.51, -2.05, 60.34], [-5.53, -0.39, 60.34], [-3.58, -1.97, 58.91], [-0.12, -10.99, 58.93], [-7.59, -0.48, 58.91], [-4.14, -13.43, 58.93], [-1.9, -10.15, 58.74], [-5.92, -14.27, 58.74], [-4.55, -2.09, 57.4], [-7.25, -11.47, 57.48], [-3.22, -12.95, 57.48], [-0.52, -0.36, 57.4], [-5.84, -10.52, 57.21], [-1.82, -13.9, 57.21], [-1.25, -1.93, 57.33], [-2.66, -11.3, 57.57], [-6.68, -13.12, 57.57], [-5.26, -0.51, 57.33], [-1.89, -10.37, 56.03], [-5.91, -14.05, 56.04], [-0.28, -11.36, 56.06], [-3.53, -2.15, 55.95], [-4.31, -13.06, 56.06], [-7.55, -0.3, 55.95], [-7.23, -1.92, 54.56], [-4.59, -11.51, 54.56], [-0.56, -12.91, 54.56], [-3.21, -0.52, 54.56], [-1.33, -1.97, 54.56], [-2.45, -11.47, 54.56], [-6.46, -12.96, 54.56], [-5.36, -0.47, 54.56], [-3.52, -2.1, 53.12], [-0.25, -11.33, 53.12], [-7.55, -0.34, 53.12], [-4.27, -13.09, 53.12], [-1.89, -10.38, 53.06], [-5.91, -14.04, 53.06], [-4.55, -1.99, 51.67], [-7.27, -11.44, 51.67], [-3.25, -12.98, 51.67], [-0.53, -0.46, 51.67], [-5.91, -10.38, 51.67], [-1.89, -14.05, 51.67], [-1.15, -2.07, 51.67], [-2.63, -11.37, 51.67], [-6.65, -13.05, 51.68], [-5.18, -0.38, 51.68], [-1.89, -10.38, 50.29], [-5.91, -14.04, 50.29], [-0.25, -11.33, 50.23], [-3.52, -2.1, 50.23], [-4.27, -13.1, 50.22], [-7.55, -0.34, 50.22], [-7.23, -1.92, 48.78], [-4.59, -11.51, 48.78], [-0.56, -12.91, 48.79], [-3.21, -0.52, 48.78], [-1.33, -1.97, 48.78], [-2.45, -11.47, 48.78], [-6.46, -12.96, 48.79], [-5.36, -0.47, 48.79], [-3.52, -2.1, 47.34], [-0.25, -11.33, 47.34], [-7.55, -0.34, 47.35], [-4.27, -13.09, 47.34], [-1.89, -10.38, 47.28], [-5.91, -14.04, 47.28], [-4.55, -1.99, 45.9], [-7.27, -11.44, 45.9], [-3.25, -12.98, 45.89], [-0.53, -0.46, 45.9], [-5.91, -10.38, 45.9], [-1.89, -14.05, 45.9], [-1.15, -2.07, 45.89], [-2.63, -11.37, 45.89], [-6.65, -13.05, 45.9], [-5.18, -0.38, 45.9], [-1.89, -10.38, 44.51], [-5.91, -14.04, 44.52], [-0.25, -11.33, 44.45], [-3.52, -2.1, 44.45], [-4.27, -13.1, 44.44], [-7.55, -0.34, 44.45], [-7.23, -1.93, 43.05], [-4.6, -11.51, 43.02], [-0.57, -12.91, 43.02], [-3.2, -0.5, 42.99], [-1.34, -1.97, 42.98], [-2.45, -11.45, 43.04], [-6.47, -12.97, 43.04], [-5.36, -0.51, 43.01], [-3.55, -2.12, 41.49], [-0.23, -11.27, 41.64], [-7.51, -0.4, 41.54], [-4.28, -13.16, 41.65], [-1.88, -10.37, 41.56], [-5.92, -14.06, 41.57], [-4.57, -1.99, 40.04], [-7.24, -11.35, 40.19], [-3.23, -13.09, 40.23], [-0.54, -0.44, 40.13], [-5.94, -10.26, 40.41], [-1.99, -14.24, 40.51], [-1.05, -2.11, 40.04], [-2.5, -11.52, 40.29], [-6.56, -12.94, 40.28], [-5.24, -0.4, 40.04], [-1.86, -10.63, 38.88], [-5.91, -13.84, 38.88], [-0.15, -11.41, 38.67], [-3.67, -2.46, 38.59], [-4.21, -13.05, 38.76], [-7.72, -14.59, 38.67], [-4.35, -11.4, 37.38], [-0.25, -13.03, 37.25], [-2.26, -11.5, 37.35], [-6.2, -13.09, 37.27]], "relaxed_positions_A": [[-4.01, -0.35, 6.86], [-6.03, -5.22, 7.71], [-6.02, -1.42, 8.3], [-4.03, -6.03, 9.67], [-4.02, -3.52, 10.77], [-6.03, -7.03, 11.43], [-6.03, -4.5, 12.52], [-6.03, -1.88, 13.98], [-4.02, -5.41, 14.45], [-4.02, -2.97, 15.48], [-6.03, -6.78, 16.73], [-6.03, -4.35, 17.76], [-6.03, -0.54, 18.23], [-4.02, -5.25, 19.69], [-4.02, -2.72, 20.78], [-6.03, -6.23, 21.43], [-6.03, -3.69, 22.51], [-6.03, -1.07, 23.97], [-4.02, -4.6, 24.44], [-4.02, -2.16, 25.47], [-6.03, -5.97, 26.72], [-6.03, -3.54, 27.75], [-4.02, -7.06, 28.22], [-4.02, -4.44, 29.68], [-3.99, -1.96, 30.87], [-6.02, -5.45, 31.39], [-5.99, -2.85, 32.63], [-5.98, -0.3, 33.9], [-3.98, -3.77, 34.65], [-4.09, -1.22, 35.44], [-8.03, -0.35, 6.86], [-2.01, -5.22, 7.71], [-2.0, -1.42, 8.3], [-0.0, -6.03, 9.67], [-8.04, -3.52, 10.77], [-2.01, -7.03, 11.43], [-2.01, -4.5, 12.52], [-2.01, -1.88, 13.98], [0.0, -5.41, 14.45], [-8.04, -2.97, 15.48], [-2.01, -6.78, 16.73], [-2.01, -4.35, 17.76], [-2.01, -0.54, 18.23], [-8.04, -5.25, 19.69], [0.0, -2.72, 20.78], [-2.01, -6.23, 21.43], [-2.01, -3.69, 22.51], [-2.01, -1.07, 23.97], [0.0, -4.6, 24.44], [-8.04, -2.16, 25.47], [-2.01, -5.97, 26.72], [-2.01, -3.54, 27.75], [-8.04, -7.06, 28.22], [-8.04, -4.44, 29.68], [-8.01, -1.96, 30.92], [-2.01, -5.44, 31.43], [-1.92, -2.98, 32.61], [-1.83, -0.41, 34.26], [0.02, -3.97, 34.52], [-0.35, -1.84, 36.08], [-2.0, -7.68, 6.86], [-4.02, -12.55, 7.71], [-4.01, -8.75, 8.3], [-2.01, -13.35, 9.67], [-2.01, -10.85, 10.77], [-4.02, -14.36, 11.43], [-4.02, -11.83, 12.52], [-4.02, -9.21, 13.98], [-2.01, -12.73, 14.45], [-2.01, -10.3, 15.48], [-4.02, -14.11, 16.73], [-4.02, -11.68, 17.76], [-4.02, -7.87, 18.23], [-2.01, -12.58, 19.69], [-2.01, -10.05, 20.78], [-4.02, -13.55, 21.43], [-4.02, -11.02, 22.51], [-4.02, -8.4, 23.97], [-2.01, -11.92, 24.44], [-2.01, -9.49, 25.47], [-4.02, -13.3, 26.72], [-4.02, -10.87, 27.75], [-2.01, -14.39, 28.22], [-2.01, -11.77, 29.68], [-2.04, -9.23, 30.76], [-3.99, -12.8, 31.38], [-4.0, -10.3, 32.43], [-4.0, -7.66, 33.98], [-2.04, -11.25, 34.27], [-2.02, -8.89, 35.35], [-6.02, -7.68, 6.86], [-8.04, -12.55, 7.71], [-8.03, -8.75, 8.3], [-6.04, -13.35, 9.67], [-6.03, -10.85, 10.77], [-0.0, -14.36, 11.43], [0.0, -11.83, 12.52], [0.0, -9.21, 13.98], [-6.03, -12.73, 14.45], [-6.03, -10.3, 15.48], [0.0, -14.11, 16.73], [0.0, -11.68, 17.76], [-8.04, -7.87, 18.23], [-6.03, -12.58, 19.69], [-6.03, -10.05, 20.78], [0.0, -13.55, 21.43], [0.0, -11.02, 22.51], [0.0, -8.4, 23.97], [-6.03, -11.92, 24.44], [-6.03, -9.49, 25.47], [0.0, -13.3, 26.72], [0.0, -10.87, 27.75], [-6.03, -14.39, 28.22], [-6.03, -11.77, 29.68], [-6.05, -9.25, 30.76], [-0.01, -12.79, 31.38], [-0.02, -10.31, 32.43], [-0.01, -7.68, 33.98], [-6.1, -11.21, 34.31], [-6.04, -8.82, 35.35], [-7.5, -9.44, 60.25], [-3.48, -7.65, 60.25], [-1.53, -9.37, 60.33], [-5.55, -7.71, 60.33], [-3.59, -9.29, 58.9], [-0.13, -3.66, 58.92], [-7.61, -7.8, 58.9], [-4.15, -6.1, 58.92], [-1.91, -2.82, 58.73], [-5.93, -6.95, 58.73], [-4.56, -9.41, 57.4], [-7.26, -4.15, 57.47], [-3.24, -5.62, 57.47], [-0.54, -7.68, 57.4], [-5.86, -3.19, 57.2], [-1.83, -6.57, 57.2], [-1.26, -9.26, 57.33], [-2.67, -3.97, 57.57], [-6.69, -5.79, 57.57], [-5.28, -7.84, 57.33], [-1.91, -3.05, 56.03], [-5.93, -6.72, 56.03], [-0.3, -4.03, 56.05], [-3.55, -9.47, 55.95], [-4.33, -5.73, 56.06], [-7.57, -7.62, 55.95], [-7.25, -9.25, 54.56], [-4.61, -4.19, 54.55], [-0.58, -5.58, 54.56], [-3.23, -7.85, 54.55], [-1.35, -9.29, 54.55], [-2.46, -4.14, 54.55], [-6.48, -5.63, 54.56], [-5.37, -7.8, 54.56], [-3.54, -9.42, 53.11], [-0.27, -4.0, 53.11], [-7.57, -7.67, 53.12], [-4.29, -5.77, 53.11], [-1.91, -3.05, 53.05], [-5.93, -6.72, 53.05], [-4.56, -9.32, 51.67], [-7.28, -4.11, 51.67], [-3.26, -5.65, 51.66], [-0.55, -7.78, 51.67], [-5.92, -3.05, 51.67], [-1.91, -6.72, 51.67], [-1.16, -9.4, 51.66], [-2.65, -4.04, 51.66], [-6.66, -5.73, 51.67], [-5.19, -7.71, 51.67], [-1.9, -3.05, 50.28], [-5.93, -6.72, 50.29], [-0.27, -4.0, 50.22], [-3.54, -9.42, 50.22], [-4.28, -5.77, 50.21], [-7.57, -7.67, 50.22], [-7.25, -9.25, 48.78], [-4.61, -4.19, 48.78], [-0.58, -5.58, 48.78], [-3.23, -7.85, 48.78], [-1.35, -9.29, 48.78], [-2.46, -4.14, 48.78], [-6.48, -5.63, 48.78], [-5.37, -7.8, 48.78], [-3.54, -9.42, 47.34], [-0.27, -4.0, 47.34], [-7.57, -7.67, 47.34], [-4.29, -5.77, 47.34], [-1.91, -3.05, 47.27], [-5.93, -6.72, 47.27], [-4.56, -9.32, 45.89], [-7.28, -4.11, 45.89], [-3.26, -5.65, 45.89], [-0.55, -7.78, 45.89], [-5.92, -3.05, 45.89], [-1.91, -6.72, 45.89], [-1.16, -9.4, 45.89], [-2.65, -4.04, 45.89], [-6.66, -5.73, 45.89], [-5.19, -7.71, 45.89], [-1.9, -3.05, 44.5], [-5.93, -6.72, 44.51], [-0.27, -4.0, 44.45], [-3.54, -9.42, 44.44], [-4.28, -5.77, 44.44], [-7.57, -7.67, 44.44], [-7.22, -9.26, 42.98], [-4.59, -4.19, 43.01], [-0.57, -5.59, 43.0], [-3.21, -7.84, 42.99], [-1.34, -9.27, 43.0], [-2.46, -4.14, 43.0], [-6.48, -5.63, 43.01], [-5.36, -7.8, 42.97], [-3.49, -9.39, 41.52], [-0.25, -3.97, 41.58], [-7.54, -7.69, 41.5], [-4.3, -5.75, 41.54], [-1.91, -3.07, 41.5], [-5.93, -6.7, 41.5], [-4.55, -9.29, 40.08], [-7.43, -4.08, 40.04], [-3.28, -5.68, 40.07], [-0.59, -7.81, 40.07], [-6.01, -3.06, 39.81], [-1.98, -6.8, 40.22], [-1.15, -9.46, 40.04], [-2.54, -4.11, 40.13], [-6.65, -5.63, 40.18], [-5.16, -7.65, 39.99], [-1.92, -3.04, 38.75], [-5.98, -6.58, 38.81], [-0.42, -4.23, 38.57], [-3.62, -9.78, 38.66], [-4.33, -5.57, 38.6], [-7.68, -7.46, 38.6], [-5.16, -3.82, 37.62], [-0.44, -5.94, 37.25], [-1.64, -2.42, 37.08], [-6.42, -5.78, 37.22], [-7.5, -2.11, 60.25], [-3.48, -0.32, 60.25], [-1.53, -2.05, 60.33], [-5.55, -0.39, 60.33], [-3.59, -1.96, 58.9], [-0.13, -10.99, 58.92], [-7.61, -0.47, 58.9], [-4.15, -13.42, 58.92], [-1.91, -10.14, 58.73], [-5.93, -14.27, 58.73], [-4.56, -2.09, 57.4], [-7.26, -11.47, 57.47], [-3.24, -12.94, 57.47], [-0.54, -0.36, 57.4], [-5.86, -10.52, 57.2], [-1.83, -13.9, 57.2], [-1.26, -1.93, 57.33], [-2.67, -11.3, 57.57], [-6.69, -13.12, 57.57], [-5.28, -0.51, 57.33], [-1.91, -10.37, 56.03], [-5.93, -14.05, 56.03], [-0.3, -11.36, 56.05], [-3.55, -2.15, 55.95], [-4.33, -13.05, 56.06], [-7.57, -0.3, 55.95], [-7.25, -1.92, 54.56], [-4.61, -11.51, 54.55], [-0.58, -12.91, 54.56], [-3.23, -0.52, 54.55], [-1.35, -1.97, 54.55], [-2.46, -11.47, 54.55], [-6.48, -12.96, 54.56], [-5.37, -0.47, 54.56], [-3.54, -2.1, 53.11], [-0.27, -11.33, 53.11], [-7.57, -0.34, 53.12], [-4.29, -13.09, 53.11], [-1.91, -10.38, 53.05], [-5.93, -14.04, 53.05], [-4.56, -1.99, 51.67], [-7.28, -11.44, 51.67], [-3.26, -12.98, 51.66], [-0.55, -0.46, 51.67], [-5.92, -10.38, 51.67], [-1.91, -14.05, 51.67], [-1.16, -2.07, 51.66], [-2.65, -11.37, 51.66], [-6.66, -13.05, 51.67], [-5.19, -0.38, 51.67], [-1.9, -10.38, 50.28], [-5.93, -14.04, 50.29], [-0.27, -11.33, 50.22], [-3.54, -2.1, 50.22], [-4.28, -13.1, 50.21], [-7.57, -0.34, 50.22], [-7.25, -1.92, 48.78], [-4.61, -11.51, 48.78], [-0.58, -12.91, 48.78], [-3.23, -0.52, 48.78], [-1.35, -1.97, 48.78], [-2.46, -11.47, 48.78], [-6.48, -12.96, 48.78], [-5.37, -0.47, 48.78], [-3.54, -2.1, 47.34], [-0.27, -11.33, 47.34], [-7.57, -0.34, 47.34], [-4.29, -13.09, 47.34], [-1.91, -10.38, 47.27], [-5.93, -14.04, 47.27], [-4.56, -1.99, 45.89], [-7.28, -11.44, 45.89], [-3.26, -12.98, 45.89], [-0.55, -0.46, 45.89], [-5.92, -10.38, 45.89], [-1.91, -14.05, 45.89], [-1.16, -2.07, 45.89], [-2.65, -11.37, 45.89], [-6.66, -13.05, 45.89], [-5.19, -0.38, 45.89], [-1.9, -10.38, 44.5], [-5.93, -14.04, 44.51], [-0.27, -11.33, 44.45], [-3.54, -2.1, 44.44], [-4.28, -13.1, 44.44], [-7.57, -0.34, 44.44], [-7.25, -1.93, 43.03], [-4.61, -11.51, 43.0], [-0.59, -12.9, 43.0], [-3.21, -0.51, 42.97], [-1.36, -1.96, 42.97], [-2.46, -11.46, 43.03], [-6.48, -12.97, 43.04], [-5.37, -0.51, 43.01], [-3.56, -2.12, 41.49], [-0.24, -11.28, 41.63], [-7.52, -0.39, 41.53], [-4.29, -13.16, 41.64], [-1.89, -10.38, 41.55], [-5.93, -14.06, 41.56], [-4.59, -2.0, 40.03], [-7.25, -11.34, 40.17], [-3.23, -13.09, 40.22], [-0.56, -0.45, 40.12], [-5.94, -10.26, 40.42], [-1.98, -14.22, 40.53], [-1.08, -2.11, 40.04], [-2.51, -11.53, 40.28], [-6.57, -12.93, 40.27], [-5.25, -0.39, 40.05], [-1.88, -10.63, 38.87], [-5.93, -13.85, 38.87], [-0.15, -11.4, 38.66], [-3.68, -2.46, 38.59], [-4.22, -13.07, 38.75], [-7.75, -14.59, 38.65], [-4.36, -11.43, 37.38], [-0.26, -13.02, 37.22], [-2.27, -11.56, 37.37], [-6.21, -13.06, 37.28]], "largest_force_eV_per_A": 0.046}, "notes_on_the_results": {"warnings": ["Bi₂Al₄O₉'s bare levels, and so the dipole, are those of its partly filled plane, and may be far from a real surface's. So may the line-up, where the crystals hardly bond.", "The joined cell has rearranged, moving an atom of O in Bi₂Al₄O₉ by 1.9 Å, and another search could end elsewhere.", "The crystals have begun to react or mix, and the values include that. These atoms have lost at least half of their shortest bonds to their own crystal, and are bonded to the other: 1 O of Bi₂Al₄O₉ (from Bi to As)."]}, "run_times": ["structure search with the learned potential PET-MAD and D3 (360 atoms): 1,268 s on 16 vCPUs (AMD EPYC).", "r²SCAN+rVV10 potentials and edges of a bulk crystal in our DFT code, 2 runs (10 to 30 atoms): 6 to 7 s each on 16 vCPUs (AMD EPYC).", "HSE06 band edges of a bulk crystal in our DFT code (10 atoms): 19 s on 16 vCPUs (AMD EPYC).", "HSE06 band edges of a bulk crystal in our DFT code (30 atoms): 16 s on 60 vCPUs (AMD EPYC).", "r²SCAN+rVV10 relaxation of a slab in our DFT code, 3 runs (120 to 360 atoms): 211 to 3,246 s each on 16 vCPUs (AMD EPYC).", "r²SCAN+rVV10 single point of a slab in our DFT code (360 atoms): 913 s on 60 vCPUs (AMD EPYC).", "r²SCAN+rVV10 single point of a slab in our DFT code, 2 runs (120 to 240 atoms): 171 to 199 s each on 16 vCPUs (AMD EPYC)."]}